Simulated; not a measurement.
{"formula": "SrAl2Br8", "space_group": "P2/c", "property": "Bader charges", "method": {"name": "r²SCAN+rVV10, with Bader's analysis of the density", "program": "our DFT code", "known_error": "In our tests on over 100 crystals, our DFT code's and VASP's mean charges of an element differed by 0.01 e in the median, and by about 0.3 e at most, in perchlorates, where our DFT code's match a calculation with all the electrons."}, "notes": ["A Bader charge is not an oxidation state: in a salt it's usually smaller, and in an alloy it also counts how the atoms share the space.", "Our own script averages the atoms' charges, and gives any maximum of the density on a bond between two like atoms of a non-metal or metalloid to those atoms.", "The remaining notes are on the crystal's structure and ground state.", "The gap of a halide in r²SCAN+rVV10 is typically 25 to 35% too narrow, by our tests."], "structure": {"cell": {"a": 7.167, "b": 7.365, "c": 13.528, "beta": 92.52}, "sites": [["Sr", "2e", 0, 0.165, 0.25], ["Al", "4g", 0.1773, 0.255, 0.9145], ["Br", "4g", 0.1293, 0.1705, 0.6171], ["Br", "4g", 0.2658, 0.4904, 0.3282], ["Br", "4g", 0.2374, 0.3284, 0.0791], ["Br", "4g", 0.3522, 0.0069, 0.8679]], "relaxed_in": "r²SCAN+rVV10", "starting_structure": "a guess, made by putting other elements into another crystal's structure, and relaxing or resizing it with learned potentials"}, "values": {"mean_charges_e": {"Sr": 1.62, "Al": 2.36, "Br": -0.79}, "mean_basin_volumes_Å3": {"Sr": 19.6, "Al": 5.3, "Br": 39.9}}, "ground_state": {"method": "r²SCAN+rVV10", "program": "our DFT code", "energy_above_hull_meV_per_atom": 0, "magnetic_order": "none"}, "run_times": {"this_property": ["Our DFT code, r²SCAN+rVV10 single point with Bader charges (22 atoms, 75 k-points): 12 s on 16 vCPUs (AMD EPYC)."]}}